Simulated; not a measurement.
{"formula": "SrCu2In5", "space_group": "Immm", "property": "plasma frequency and Fermi velocity", "method": {"name": "r²SCAN", "program": "The DFT code and BoltzTraP2 26.3.1", "known_error": "In our tests on 28 metals, its plasma frequencies missed the measured ones by 13% in the median and were mostly too high, most of all in the magnets Fe and FeSn, at 1.7 and 2.6 times the measured."}, "notes": ["BoltzTraP2 interpolated the bands from 537 irreducible k-points. The sums over the Fermi surface are at 300 K, without spin–orbit coupling. The plasma frequency is Drude's, unscreened. All electrons are taken to have one mean free path λ, which isn't calculated. Correlations that make electrons heavier are left out."], "structure": {"cell": {"a": 4.387, "b": 7.784, "c": 10.741}, "sites": [["Sr", "2a", 0, 0, 0], ["Cu", "4j", 0.5, 0, 0.2568], ["In", "2d", 0.5, 0, 0.5], ["In", "8l", 0, 0.1961, 0.347]], "relaxed_in": "r²SCAN", "starting_structure": "a guess, made by putting other elements into a known structure and scaling its cell"}, "values": {"plasma_frequency_eV": 4.94, "rms_fermi_velocity_1e5_m_per_s": 8.83, "resistivity_times_mean_free_path_1e-16_ohm_m2": 18.5, "lowest_plasma_frequency_eV": 4.27, "highest_plasma_frequency_eV": 5.81, "resistivity_times_mean_free_path_along_best_axis_1e-16_ohm_m2": 13.8, "resistivity_times_mean_free_path_along_worst_axis_1e-16_ohm_m2": 23.2}, "ground_state": {"method": "r²SCAN", "program": "dft", "energy_above_hull_meV_per_atom": 22, "magnetic_order": "none"}, "notes_on_the_results": {"notes": ["The plasma frequency is 5.81 eV along a, 4.61 along c and 4.27 along b, with a root mean square of 4.94. On their own k-mesh, these sums have 0.28 states per eV and atom at the Fermi level.", "The resistivity times λ is 13.8 × 10⁻¹⁶ Ω m² along a, 21.6 along c and 23.2 along b, with a harmonic mean of 18.5."]}, "run_times": {"this_property": ["r²SCAN single point with band energies (8 atoms, 288 k-points, bands at 78 k-points): 25 s on 4 vCPUs (Intel Xeon).", "r²SCAN single point with band energies, 4 runs (8 atoms, 288 k-points): from 11 s (bands at 188 k-points) to 36 s (bands at 320 k-points) on 16 vCPUs, summing to 75 s.", "BoltzTraP2, band interpolation and Boltzmann transport, 3 runs (8 atoms, 5 bands): from 7 s (188 irreducible k-points) to 8 s (537 irreducible k-points) on 4 vCPUs (AMD EPYC), summing to 23 s.", "Together these used 23 vCPU-minutes."]}}